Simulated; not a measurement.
{"formula": "Ti10Sn6B", "space_group": "P-31m", "property": "orbital make-up of the electronic states", "method": {"name": "r²SCAN, with Löwdin's projections of the states", "program": "our DFT code", "known_error": "In our tests on 61 crystals, our DFT code and VASP agreed within 0.05 eV on a centre and 1 point on a share nine times in ten, but another choice of orbitals often changes a share by 10 to 60% of itself, and typically moves a centre by 0.1 eV, or by 0.3 for an early metal's d and 0.7 for a metal's p."}, "notes": ["Our DFT code projects the states on free atoms' orbitals, made orthogonal by Löwdin's method, and our own script averages over energy, so counts and shares are approximate.", "A shell's centre is the mean energy of the middle 80% of its filled states, over all its element's atoms, and its marks are the means around their 10% and 90% points. Its count includes its share of the bonds, so a formally empty shell has one too.", "Energies are from the Fermi level, and states are counted down to −17 eV. A shell may have gaps between its marks, so its centre is a mean and needn't be a level. Weight in a distant band can pull a mark far out, and the centre too.", "Densities of states are of both spins, and are converged to about 5%, except beside narrow peaks and in dips. Those at the Fermi level are averaged over about 0.1 eV, so beside a steep edge they take in its tail.", "The rest of the states lies in shells that aren't named, such as most elements' outer s, or in no orbital, as between the atoms. Most metals' empty p shells aren't projected on, so their neighbours' counts and shares take in part of that weight.", "These states are calculated without spin–orbit coupling, which would split Sn 5p."], "caution": "The crystal's structure or ground state is in some doubt; see the notes after the results.", "structure": {"cell": {"a": 8.039, "c": 5.466}, "sites": [["Ti", "2c", "1/3", "2/3", 0], ["Ti", "2d", "1/3", "2/3", 0.5], ["Ti", "6k", 0.2316, 0, 0.2392], ["Sn", "6k", 0.3965, 0, 0.7478], ["B", "1a", 0, 0, 0]], "relaxed_in": "r²SCAN", "starting_structure": "a guess, made by putting other elements into another crystal's structure, and relaxing or resizing it with learned potentials"}, "values": {"filled_shells": {"Ti 3d": {"electrons_per_atom": 2.9, "centre_eV": -1.46, "lower_mark_eV": -4.3, "upper_mark_eV": -0.2}, "Sn 5s": {"electrons_per_atom": 1.4, "centre_eV": -7.98, "lower_mark_eV": -9.6, "upper_mark_eV": -4.7}, "Sn 5p": {"electrons_per_atom": 3.1, "centre_eV": -2.91, "lower_mark_eV": -5.7, "upper_mark_eV": -1.2}, "B 2p": {"electrons_per_atom": 2.7, "centre_eV": -2.32, "lower_mark_eV": -4.4, "upper_mark_eV": -1.1}}, "states_at_the_fermi_level_per_eV_per_atom": 0.73, "mean_states_per_eV_per_atom_in_ranges_from_the_fermi_level": {"−1.5 to 0 eV": 0.84, "−0.3 to 0 eV": 0.81, "0 to 0.3 eV": 0.81, "0 to 1.5 eV": 0.92}, "shares_at_the_fermi_level_percent": {"Ti 3d": 89, "Sn 5p": 4, "B 2p": 1, "the rest": 5}, "states_at_the_fermi_level_per_eV_per_atom_of_its_element": {"Ti 3d": 1.11, "Sn 5s": 0.004, "Sn 5p": 0.088, "B 2p": 0.15}}, "ground_state": {"method": "r²SCAN", "program": "our DFT code", "energy_above_hull_meV_per_atom": 0, "magnetic_order": "antiferromagnetic"}, "notes_on_the_results": {"notes": ["Within 1.5 eV of the Fermi level the density of states, per eV and atom and averaged over about 0.1 eV, is highest (1.70) at +1.40 eV. Within 1.5 eV of the Fermi level it is lowest (0.47) at +0.70 eV.", "The remaining notes are on the crystal's structure and ground state.", "Only some starts reach its moments, and DFT often gives such a metal moments that the real one lacks, so this one's may not be real."]}, "run_times": {"this_property": ["Our DFT code, r²SCAN single point with density of states (34 atoms, 100 k-points, 600-point k-mesh for the density of states, spin-polarised): 2.8 min on 16 vCPUs (AMD EPYC)."]}}